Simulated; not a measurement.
{"film": "amorphous InGaZnO₄ of low density (5.24 g/cm³)", "defect": "an oxygen vacancy", "series": "Oxygen vacancies in amorphous InGaZnO₄ of low density (5.24 g/cm³), from site to site", "method": "Plane-wave PAW DFT in our DFT code, at the one k-point (¼, ¼, ¼) and at the film's own fixed lattice. r²SCAN found the structures, with the middle of a smooth cutoff at 330 eV in the searches and then at 540 eV. HSE06, DD-PBE0 and HISS are single points at those structures, at 510 eV. DD-PBE0 has 1/ε∞ = 0.307 of exact exchange, by the film's calculated ε∞, and HISS is a double range-separated hybrid. An even number of electrons was relaxed without spin, and then tested for a lower magnetic state in r²SCAN, but in the hybrids only at saddles with a narrow gap. \"HSE06, relaxed\" is no single point, but has each structure converged again in HSE06. At each charge DFT relaxed starting structures about the site, and for a full shell that stayed there a learned potential proposed more. The lowest form at the site was taken, which needn't be the lowest in the cell. Where hops were searched, it then settled, step by step, into any lower minimum that it reaches with its electrons kept, either over less than 0.2 eV or, if that minimum is no hop away, by a way no higher than its lowest hop. Values are for the settled form unless they say otherwise. A vacancy lies at that O site of the perfect film which is left over when all O are matched to those by the least movement, so it can move while trapped electrons stay on some of the same metals. An ionised one often settles at another site, and its main level then includes that move. Annealing, which wasn't done, would let an ionised one find lower sites and the glass close up further about it, and so raise its levels. A hop moves an O or H by over 1.5 Å to another site, or changes what an H is bonded to. It keeps any trapped electrons at every minimum and saddle on its way, and in r²SCAN has a barrier back of at least 0.15 eV. Its barrier is r²SCAN's highest saddle over the start, with no zero-point energy or correction for images. Where it has several, those within 0.1 eV of that one were tested too, and some lower ones, as where its prefactor is large. Its rate adds the waiting time over any of them that lengthens the wait by a quarter or more in some method. An untested one may still be the slowest. A rate is along that one way, and counts no time in any minimum but the start. A hop's end may fall further. A single hop may be undone, so these aren't the activation energies of diffusion. Climbing-image nudged elastic bands (NEBs) ran towards the likeliest neighbouring minima. A saddle was sought at each hump, and any that converged was relaxed down both sides, until saddles, or NEBs with no hump, joined the two ends, or a few rounds had run. The lowest hops found are given, with each sort of end in turn. Rates are from harmonic transition-state theory with quantum modes and no thermal expansion, times Skodje and Truhlar's tunnelling factor for a parabolic barrier. A prefactor is one saddle's rate divided by exp(−barrier/kT), so it includes the zero-point energy, which the barrier leaves out. Every method's rate has r²SCAN's prefactor, in which any other mode within 15 cm⁻¹ of zero counts as 15. The modes are the whole cell's, at the lower cutoff. Structures and charges are r²SCAN's. In, Ga and Zn count as bonded to O within 2.65, 2.35 and 2.5 Å, and to H within 2.45, 2.2 and 2.25. A bond to O is broken or made if it passes that by 0.15 Å on both sides. Coordinates are in Å from the O, the vacant site, the H or the middle of two H.", "film's_making": "The film is modelled by 8 cubic, periodic and stoichiometric cells of 168 atoms, with no surface and no hydrogen of their own. A learned potential cooled each from a melt, at 10 K/ps from 1,900 to 700 K, in a swollen box that it then released, which left it less dense, with wider voids. r²SCAN relaxed the cells to zero pressure, though a cube keeps a shear stress of about 1 GPa, and aged them: it put a vacancy (neutral, and +2) or a proton at each O, or a hydride beside each metal atom, relaxed, undid that and relaxed again, and kept any form that was over 0.04 eV lower with no O–O or metal–metal bond. A wider search can still find lower ones. A sputtered or ALD film isn't made so, and its structure may differ.", "known_errors": "At 34 sites r²SCAN's search was repeated with twice the effort and another seed. Of their 50 lowest barriers, 37 stayed within 0.05 eV. The rest moved by a median of 24%, and three several-fold, mostly as the defect began in another form. At the full cutoff and with opposite finite differences, 12 hops' r²SCAN prefactors moved by 0.08 of a decade (root mean square; 20%), but the harmonic approximation itself wasn't tested. Converged again in cells eight times as large, in r²SCAN at the lower cutoff, 61 barriers moved by 0.10 eV (root mean square; 12% of their mean), and most where the defect rearranges the film widely. Nine more had saddles whose filled level lay over r²SCAN's conduction edge or within 0.3 eV of it, and at least four of those ionised. Even with their electrons kept at the defect, the nine fell by 25% on average (17% in HSE06 at those structures), and two by over 75%. At the same structures, 31 r²SCAN barriers differed in VASP by 0.05 eV (root mean square; 6%). Against the RPA at the same structures, 36 barriers of defects with H were on average 12% lower in r²SCAN, and 7 to 8% in HSE06 and DD-PBE0, while HISS's scattered by 12%. For 24 of bare vacancies, the root mean square difference was 5% in HSE06 and DD-PBE0, 10% in r²SCAN and 14% in HISS. ", "lab_check": "We found no measured barrier or rate that is known to be this defect's, so these values are unchecked. Models of films' anneals and transistors' drift that were built on like calculations have missed their tests against measurements.", "cell": {"atoms": "In24 Ga24 Zn24 O96", "side_Å": 13.19, "film's_density_g/cm³": 5.24}, "site": "cell 5, site 98 (InGaZn), an O that was chosen at random, apart from its cell's others", "charges": [{"charge": "+2", "start": {"vacant_O_site_in_the_perfect_film": {"its_metals_(and_how_many_O_each_has)": "Ga at 1.85 Å (4 O), Zn at 1.95 Å (4 O), In at 2.12 Å (5 O)", "Bader_charge_e": -1.3, "electron's_potential_energy_over_the_mean_at_O_eV": 0.5}}, "search": "11 relaxations at neighbouring places, 16 NEBs and 20 saddles", "hops": [{"hop": "the vacancy moves", "saddles_on_the_way": 2, "at_the_highest": "a rearrangement on the way", "film's_change": {"furthest_move": "O by 1.77 Å", "move_over_0.5_Å": "4 O, 2 Zn and 1 Ga", "bonds_broken": "1 In–O, 1 Ga–O and 3 Zn–O", "bonds_made": "1 Ga–O and 2 Zn–O"}, "saddle": {"its_unstable_mode_moves_most": "Zn", "moving_O's_metals": "Zn at 2.07 Å (4 O), In at 2.09 Å (5 O), In at 2.23 Å (5 O)", "atoms_within_3.5_Å_of_the_moving_O_xyz": "O 0.00 0.00 0.00; Zn 0.89 1.25 1.38; In 0.82 -1.08 -1.58; In -1.83 1.27 -0.10; Zn -0.51 -1.14 2.19; O -0.93 2.28 1.44; O 0.83 0.03 2.86; O -2.91 -0.39 -0.59; O 2.80 -0.58 -1.20; O -2.16 -0.17 2.31; O -1.18 -1.97 -2.36; O -1.53 2.30 -1.91", "imaginary_wavenumber_cm⁻¹": 77}, "end": {"metals_about_the_emptied_site": "In2Zn2"}, "end_over_the_start_eV": {"r²SCAN": -0.08, "HSE06": -0.11, "DD-PBE0": -0.12, "HISS": -0.09, "HSE06, relaxed": -0.13}, "barrier_eV": {"r²SCAN": 0.5, "HSE06": 0.49, "DD-PBE0": 0.5, "HISS": 0.51, "HSE06, relaxed": 0.47}, "barrier's_range_across_methods": {"eV": 0.04, "percent_of_their_mean": 8}, "repeats": [{"method": "Exact exchange with RPA correlation in our DFT code, on r²SCAN's orbitals, with a screening cutoff of 200 eV and at the same k-point and structures. The program warns of so coarse a mesh, but in one InGaZnO₄ cell a 2×2×2 one moved a level and two barriers by under 0.01 eV (about 1% of a barrier).", "barrier_eV": 0.5}], "zero-point_change_eV": -0.01, "rates": {"100 °C": {"prefactor_THz": 7.7, "log10_of_the_rate_per_second": {"r²SCAN": 6.2, "HSE06": 6.3, "DD-PBE0": 6.2, "HISS": 6.0, "HSE06, relaxed": 6.5}, "range_in_decades": 0.5}, "250 °C": {"prefactor_THz": 7.8, "log10_of_the_rate_per_second": {"r²SCAN": 8.1, "HSE06": 8.2, "DD-PBE0": 8.1, "HISS": 8.0, "HSE06, relaxed": 8.3}, "range_in_decades": 0.4}, "400 °C": {"prefactor_THz": 7.8, "log10_of_the_rate_per_second": {"r²SCAN": 9.2, "HSE06": 9.3, "DD-PBE0": 9.2, "HISS": 9.1, "HSE06, relaxed": 9.3}, "range_in_decades": 0.3}}}, {"hop": "the vacancy moves", "saddles_on_the_way": 4, "at_the_highest": "a rearrangement on the way", "film's_change": {"furthest_move": "Ga by 1.94 Å", "move_over_0.5_Å": "2 Ga, 7 O, 2 Zn and 2 In", "bonds_broken": "2 In–O, 3 Ga–O and 3 Zn–O", "bonds_made": "2 In–O, 4 Ga–O and 3 Zn–O"}, "saddle": {"its_unstable_mode_moves_most": "Ga", "moving_O's_metals": "In at 2.10 Å (6 O), In at 2.20 Å (5 O), Ga at 2.27 Å (5 O)", "atoms_within_3.5_Å_of_the_moving_O_xyz": "O 0.00 0.00 0.00; In 2.05 -0.46 0.05; In -0.67 1.76 1.14; Ga -0.52 -2.14 -0.55; O -2.73 0.45 0.03; Zn -2.28 -0.78 1.54; In -2.06 0.35 -1.96; O 1.34 -2.38 -0.95; O -1.27 -2.37 1.09; O 2.34 0.39 -1.91; O -1.68 -1.67 -1.91; In 1.33 2.18 -1.75; O -0.13 3.06 -0.57; O -1.55 0.62 2.67; O -0.30 1.05 -2.96; O 3.11 1.14 0.87; O 2.56 -1.28 1.96", "imaginary_wavenumber_cm⁻¹": 107}, "end": {"metals_about_the_emptied_site": "In2GaZn"}, "end_over_the_start_eV": {"r²SCAN": 0.76, "HSE06": 0.8, "DD-PBE0": 0.86, "HISS": 1.0, "HSE06, relaxed": 0.8}, "barrier_eV": {"r²SCAN": 1.35, "HSE06": 1.35, "DD-PBE0": 1.42, "HISS": 1.57, "HSE06, relaxed": 1.35}, "barrier's_range_across_methods": {"eV": 0.23, "percent_of_their_mean": 16}, "zero-point_change_eV": -0.06, "rates": {"100 °C": {"prefactor_THz": 18.0, "log10_of_the_rate_per_second": {"r²SCAN": -4.9, "HSE06": -5.0, "DD-PBE0": -5.9, "HISS": -8.0, "HSE06, relaxed": -5.0}, "range_in_decades": 3.1}, "250 °C": {"prefactor_THz": 13.0, "log10_of_the_rate_per_second": {"r²SCAN": 0.2, "HSE06": 0.1, "DD-PBE0": -0.6, "HISS": -2.0, "HSE06, relaxed": 0.1}, "range_in_decades": 2.2}, "400 °C": {"prefactor_THz": 12.0, "log10_of_the_rate_per_second": {"r²SCAN": 3.0, "HSE06": 3.0, "DD-PBE0": 2.4, "HISS": 1.3, "HSE06, relaxed": 3.0}, "range_in_decades": 1.7}}}, {"hop": "the vacancy moves", "saddles_on_the_way": 1, "film's_change": {"furthest_move": "O by 2.61 Å", "move_over_0.5_Å": "7 O, 2 Zn, 2 Ga and 3 In", "bonds_broken": "5 In–O, 2 Ga–O and 3 Zn–O", "bonds_made": "1 In–O, 2 Ga–O and 3 Zn–O"}, "saddle": {"its_unstable_mode_moves_most": "O", "moving_O's_metals": "Ga at 1.85 Å (4 O), In at 2.04 Å (4 O), In at 2.56 Å (5 O)", "atoms_within_3.5_Å_of_the_moving_O_xyz": "O 0.00 0.00 0.00; Ga -1.82 -0.02 0.37; In 1.38 1.16 -0.96; O -1.72 -1.82 -0.07; In -0.19 -2.09 -1.47; O 1.81 -1.57 -1.55; O -2.35 1.63 -0.25; Zn -0.72 -2.28 1.64; Zn -0.05 0.65 2.90; O 1.26 -2.49 1.21; O 0.67 2.98 -0.21; Ga 2.57 -2.20 -0.01; O -0.05 -1.24 3.17", "imaginary_wavenumber_cm⁻¹": 103}, "end": {"metals_about_the_emptied_site": "In3Ga"}, "end_over_the_start_eV": {"r²SCAN": 0.73, "HSE06": 0.66, "DD-PBE0": 0.66, "HISS": 0.65, "HSE06, relaxed": 0.65}, "barrier_eV": {"r²SCAN": 1.37, "HSE06": 1.35, "DD-PBE0": 1.39, "HISS": 1.46, "HSE06, relaxed": 1.34}, "barrier's_range_across_methods": {"eV": 0.12, "percent_of_their_mean": 8}, "zero-point_change_eV": -0.01, "rates": {"100 °C": {"prefactor_THz": 9.2, "log10_of_the_rate_per_second": {"r²SCAN": -5.5, "HSE06": -5.3, "DD-PBE0": -5.8, "HISS": -6.7, "HSE06, relaxed": -5.2}, "range_in_decades": 1.6}, "250 °C": {"prefactor_THz": 9.1, "log10_of_the_rate_per_second": {"r²SCAN": -0.2, "HSE06": -0.1, "DD-PBE0": -0.4, "HISS": -1.1, "HSE06, relaxed": 0.0}, "range_in_decades": 1.1}, "400 °C": {"prefactor_THz": 9.0, "log10_of_the_rate_per_second": {"r²SCAN": 2.7, "HSE06": 2.8, "DD-PBE0": 2.6, "HISS": 2.0, "HSE06, relaxed": 2.9}, "range_in_decades": 0.9}}}]}, {"charge": "0", "start": {"vacant_O_site_in_the_perfect_film": {"its_metals_(and_how_many_O_each_has)": "Ga at 1.85 Å (4 O), Zn at 1.95 Å (4 O), In at 2.12 Å (5 O)", "Bader_charge_e": -1.3, "electron's_potential_energy_over_the_mean_at_O_eV": 0.5}, "trapped_electrons": {"of_the_highest_filled_level": "Ga with 3 O has 21% (and gains 0.76 e), Zn with 3 O has 16% (and gains 0.34 e)", "closest_of_those_metals": "Ga–Zn at 2.51 Å, against 3.20 in the perfect film"}}, "search": "12 relaxations at neighbouring places, 11 NEBs and 17 saddles", "ionising": "It can give electrons to the conduction band. In r²SCAN the lowest such way found has its top 0.42 eV over the start. That is only an upper bound, and has no rate, since the band lies well over its true edge at this k-point.", "hops": "None with a converged saddle and its electrons trapped all the way was found within about 3.5 eV, which doesn't show that there is none."}], "note_on_the_runs": "A run of rough relaxations has up to four, with the time of all and the steps of the longest.", "run_times": ["rough r²SCAN relaxations of a search, in our DFT code, 6 runs (167 atoms): 266 to 534 s each on 8 vCPUs (AMD EPYC).", "rough r²SCAN bands, with their saddles and descents, in our DFT code, 27 runs (167 atoms): 154 to 1,912 s each on 8 vCPUs (AMD EPYC).", "r²SCAN saddle search and single point, in our DFT code, 4 runs (167 atoms): 290 to 443 s each on 8 vCPUs (AMD EPYC).", "single points in HSE06, DD-PBE0, HISS, with the search for lower states, in our DFT code, 6 runs (167 atoms): 41 to 57 s each on one H200.", "HSE06 saddle search and single point, in our DFT code, 3 runs (167 atoms): 30 to 35 s each on one H200.", "r²SCAN relaxation and single point, in our DFT code, 3 runs (167 atoms): 231 to 266 s each on 8 vCPUs (AMD EPYC).", "HSE06 relaxation and single point, in our DFT code, 3 runs (167 atoms): 24 to 34 s each on one H200.", "the whole cell's rough r²SCAN force constants, by finite differences, in our DFT code, 4 runs (167 atoms): 160 to 194 s each on one H200.", "single point with r²SCAN, then the RPA, in our DFT code, 2 runs (167 atoms): 96 to 97 s each on one H200.", "the whole cell's rough r²SCAN force constants, by finite differences, in our DFT code (167 atoms): 207 s on one H100.", "single points in r²SCAN, HSE06, DD-PBE0, HISS, with the search for lower states, in our DFT code, 2 runs (167 atoms): 43 to 74 s each on one H100."]}